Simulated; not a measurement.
{"formula": "Pt5GaBi", "space_group": "P4/mmm", "property": "plasma frequency and Fermi velocity", "method": {"name": "r²SCAN", "program": "The DFT code and BoltzTraP2 26.3.1", "known_error": "In our tests on 28 metals, its plasma frequencies missed the measured ones by 13% in the median and were mostly too high, most of all in the magnets Fe and FeSn, at 1.7 and 2.6 times the measured."}, "notes": ["BoltzTraP2 interpolated the bands from 405 irreducible k-points. The sums over the Fermi surface are at 300 K, without spin–orbit coupling. The plasma frequency is Drude's, unscreened. All electrons are taken to have one mean free path λ, which isn't calculated. Correlations that make electrons heavier are left out."], "structure": {"cell": {"a": 3.969, "c": 7.758}, "sites": [["Pt", "1a", 0, 0, 0], ["Pt", "4i", 0, 0.5, 0.2437], ["Ga", "1c", 0.5, 0.5, 0], ["Bi", "1b", 0, 0, 0.5]], "relaxed_in": "r²SCAN", "starting_structure": "a guess, made by putting other elements into another crystal's structure, and relaxing or resizing it with learned potentials"}, "values": {"plasma_frequency_eV": 2.78, "rms_fermi_velocity_1e5_m_per_s": 4.17, "resistivity_times_mean_free_path_1e-16_ohm_m2": 30.0, "lowest_plasma_frequency_eV": 2.62, "highest_plasma_frequency_eV": 2.86, "resistivity_times_mean_free_path_along_best_axis_1e-16_ohm_m2": 27.3, "resistivity_times_mean_free_path_along_worst_axis_1e-16_ohm_m2": 37.6}, "ground_state": {"method": "r²SCAN", "program": "dft", "energy_above_hull_meV_per_atom": 84, "magnetic_order": "none"}, "notes_on_the_results": {"notes": ["The plasma frequency is 2.86 eV in the ab plane and 2.62 along c, with a root mean square of 2.78. On their own k-mesh, these sums have 0.30 states per eV and atom at the Fermi level.", "The resistivity times λ is 27.3 × 10⁻¹⁶ Ω m² in the ab plane and 37.6 along c, with a harmonic mean of 30.0."]}, "run_times": {"this_property": ["r²SCAN single point with band energies, 2 runs (7 atoms, 384 k-points): 24 s (bands at 72 k-points) and 28 s (bands at 168 k-points) on 4 vCPUs (Intel Xeon).", "r²SCAN single point with band energies, 3 runs (7 atoms, 384 k-points): from 9 s (bands at 320 k-points) to 10 s (bands at 405 k-points) on 16 vCPUs, summing to 28 s.", "BoltzTraP2, band interpolation and Boltzmann transport, 3 runs (7 atoms, 5 bands): from 6 s (405 irreducible k-points) to 9 s (168 irreducible k-points) on 4 vCPUs (Intel Xeon), summing to 24 s.", "Together these used 13 vCPU-minutes."]}}